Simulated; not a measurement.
{"property": "segregation of a dopant, solute or vacancy to a planar fault", "host": "IrAl", "host_structure": "B2", "fault": "antiphase boundary on (1 1 0), with a shift of 1/2[1 -1 1]", "guest": "Nb on a site of Al", "series": ["Guests on sites of Al at the antiphase boundary on (1 1 0), with a shift of 1/2[1 -1 1] in B2 IrAl"], "definition": "A segregation energy is that of the cell with the guest at a site, less that with it at the reference, 11.7 Å from the fault's middle. A negative one means that the fault binds the guest. As the clean fault relaxed, its two sides moved 0.7 Å sideways from the ideal structure's.", "method": "r²SCAN, with plane waves and PAW, in a fixed periodic cell of 132 sites, in which the faults lie 23 Å apart and the guest 8.5 Å from its images. The learned potential PET-MAD, which knows no charge, relaxed 15 starts, with the guest or its neighbours pushed off each site. r²SCAN relaxed every atom, from each ideal site, keeping each start's symmetry. The plane waves faded out smoothly about a cutoff of 570 eV, with Gaussian smearing of 0.2 eV, and energies are taken to zero width. It was relaxed on 3×3×1 k-points, and its energy is on 9×8×2. The DFT code's search for lower electronic states ran on each final structure, on the coarser mesh, and included magnetic ones. PBEsol and RPBE repeated the main sites as single points on r²SCAN's structures, at 330 and 330 eV. The structures were scaled by 0.999 for PBEsol and 1.013 for RPBE, which brings the pure host to that functional's own volume. There is no spin–orbit coupling, and no vibration or temperature. Neighbours are listed out to 3.16 Å, or to 1.22 times the nearest one's distance if that is more.", "known_errors": "These segregation energies haven't been checked against measurements. Wider or longer cells, or denser k-meshes, moved the energies of ten substitutional solutes in nonmagnetic elemental metals by 0.005 eV (5%) on average, and at most by 0.02. Larger cells weren't tried in compounds. A search with three times the starts and no symmetry changed one of 13 cases drawn at random, none of them an interstitial, by over 0.01 eV. That was Ni in TiN, by 0.06, which can leave its site in several directions. A metal's expansion is an estimate, corrected by the finer mesh's stress and a guessed stiffness, and can differ by 0.05 Å from its relaxed structure's.", "doubts": ["Some of these results are doubtful; see the notes after them."], "segregation_energy_on_the_site_nearest_the_fault's_middle_eV": {"r2SCAN": -1.249, "PBEsol": -1.119, "RPBE": -1.04}, "agreement": "The methods agree on the sign. They span 0.209, or 18% of their mean size.", "sites": [{"height_ang": 1.06, "segregation_energy_eV": {"r2SCAN": -1.249, "PBEsol": -1.119, "RPBE": -1.04}, "r2SCAN": {"without_the_guest": {"neighbours_ang": "1 Ir at 2.554, 2 Ir at 2.563, 2 Ir at 2.625, 2 Ir at 2.670, 2 Al at 2.826, 1 Al at 2.950, 2 Al at 2.994, 1 Al at 3.061", "bader_charge_e": 2.23}, "neighbours_ang": "1 Ir at 2.559, 2 Ir at 2.572, 2 Ir at 2.665, 2 Ir at 2.718, 2 Al at 2.880, 2 Al at 3.022, 1 Al at 3.026, 1 Al at 3.088", "move_off_the_site_ang": 0.04, "bader_charge_e": 1.55, "segregation_on_the_coarser_mesh_eV": -1.294}}, {"height_ang": 3.19, "segregation_energy_eV": {"r2SCAN": -0.889, "PBEsol": -0.812, "RPBE": -0.759}, "r2SCAN": {"without_the_guest": {"neighbours_ang": "2 Ir at 2.535, 2 Ir at 2.590, 2 Ir at 2.597, 2 Ir at 2.641, 1 Al at 2.950, 2 Al at 2.994, 1 Al at 2.999, 1 Al at 3.018, 1 Al at 3.061", "bader_charge_e": 2.32}, "neighbours_ang": "2 Ir at 2.565, 2 Ir at 2.622, 2 Ir at 2.627, 2 Ir at 2.708, 1 Al at 2.982, 2 Al at 3.024, 1 Al at 3.046, 1 Al at 3.058, 1 Al at 3.076", "move_off_the_site_ang": 0.04, "bader_charge_e": 1.62, "segregation_on_the_coarser_mesh_eV": -0.923}}, {"height_ang": 5.33, "segregation_energy_eV": {"r2SCAN": -0.326}, "r2SCAN": {"without_the_guest": {"neighbours_ang": "2 Ir at 2.547, 4 Ir at 2.593, 2 Ir at 2.616, 3 Al at 2.993, 1 Al at 2.999, 1 Al at 3.005, 1 Al at 3.018", "bader_charge_e": 2.33}, "neighbours_ang": "2 Ir at 2.582, 4 Ir at 2.623, 2 Ir at 2.662, 2 Al at 3.024, 2 Al at 3.031, 2 Al at 3.049", "move_off_the_site_ang": 0.01, "bader_charge_e": 1.62, "segregation_on_the_coarser_mesh_eV": -0.349}}, {"height_ang": 9.57, "segregation_energy_eV": {"r2SCAN": -0.028}, "r2SCAN": {"without_the_guest": {"neighbours_ang": "2 Ir at 2.579, 6 Ir at 2.593, 4 Al at 2.994, 2 Al at 3.000", "bader_charge_e": 2.33}, "neighbours_ang": "2 Ir at 2.617, 4 Ir at 2.625, 2 Ir at 2.635, 4 Al at 3.027, 2 Al at 3.037", "move_off_the_site_ang": 0.0, "bader_charge_e": 1.61, "segregation_on_the_coarser_mesh_eV": -0.027}}, {"height_ang": 11.69, "role": "the reference", "stands_at_eV": 0.0, "r2SCAN": {"without_the_guest": {"neighbours_ang": "4 Ir at 2.588, 4 Ir at 2.593, 4 Al at 2.993, 2 Al at 2.998", "bader_charge_e": 2.33}, "neighbours_ang": "8 Ir at 2.627, 4 Al at 3.027, 2 Al at 3.036", "move_off_the_site_ang": 0.0, "bader_charge_e": 1.6}}], "relaxation_volume_at_the_reference_from_the_cell's_pressure_r2SCAN_ang3": 8.2, "clean_fault_r2SCAN": {"energy_mJ_per_m2": 576, "expansion_along_the_normal_ang": 0.19, "volume_for_each_site_ang3": 13.52}, "perfect_crystal_r2SCAN": {"space_group": "Pm-3m (221)", "unstrained_cell_to_which_the_indices_refer": {"a_ang": 2.994, "b_ang": 2.994, "c_ang": 2.994, "alpha": 90.0, "beta": 90.0, "gamma": 90.0}, "bulk_modulus_at_fixed_shape_and_sites_GPa": 250}, "structures_r2SCAN": {"about": "The atoms are those nearest the guest, in Å from it, with z along the fault's normal.", "cell_ang": [[0.0, 8.467, 0.0], [-8.981, 0.0, 0.0], [-1.497, 0.723, 23.471]], "at_a_height_of_1.06_ang": ["Nb 0.000 0.000 0.000", "Ir -0.004 1.156 -2.283", "Ir -1.520 -2.070 0.137", "Ir 1.524 -2.069 0.134", "Ir -1.512 2.191 0.123", "Ir 1.515 2.190 0.124", "Ir -1.506 -0.038 2.261", "Ir 1.508 -0.038 2.261", "Al 1.542 -0.951 -2.238", "Al -1.545 -0.953 -2.237", "Al -3.021 0.035 0.028", "Al 3.023 0.035 0.028", "Al 0.001 2.091 2.186", "Al 0.002 -2.175 2.192", "Ir -0.002 -3.074 -2.272", "Ir 2.993 1.156 -2.269", "Ir -2.995 1.156 -2.270", "Al 0.001 -4.208 0.028", "Al 1.505 3.320 -2.185", "Al -1.507 3.320 -2.185", "Al -3.001 2.079 2.183", "Al 3.002 2.079 2.184", "Al -3.004 -2.162 2.192", "Al 3.006 -2.161 2.191", "Al 0.001 -0.058 4.321", "Ir -0.002 -0.848 -4.395", "Al 1.511 1.265 -4.326", "Al -1.513 1.265 -4.328"], "at_the_reference": ["Nb 0.000 0.000 0.000", "Ir 1.521 -2.139 0.002", "Ir 1.521 2.140 -0.001", "Ir -1.521 -2.140 0.001", "Ir -1.521 2.139 -0.002", "Ir -1.518 -0.005 2.145", "Ir 1.518 0.005 -2.145", "Ir 1.518 -0.005 2.145", "Ir -1.518 0.005 -2.145", "Al 3.025 0.000 0.000", "Al -3.025 0.000 0.000", "Al 0.001 -2.134 -2.149", "Al -0.001 2.134 2.149", "Al -0.001 -2.144 2.150", "Al 0.001 2.144 -2.150", "Al 0.000 4.234 0.000", "Al 3.003 2.118 2.138", "Al -3.003 -2.118 -2.138", "Al 3.004 -2.118 -2.138", "Al -3.004 2.118 2.138", "Al 3.003 -2.128 2.139", "Al -3.003 2.128 -2.139", "Al 3.004 2.128 -2.139", "Al -3.004 -2.128 2.139", "Al -0.001 -0.011 4.270", "Al 0.001 0.011 -4.270"]}, "notes_on_the_results": {"doubts": ["The two farthest sites differ by 0.028 eV, or 2% of the largest energy near the fault, so the reference is that uncertain."]}, "run_times": ["r²SCAN relaxation of the perfect crystal, in the DFT code (2 atoms): 17 s on 8 vCPUs (AMD EPYC).", "a search of a boundary's structures on the learned potential PET-MAD (22 atoms): 32 s on 16 vCPUs (AMD EPYC).", "r²SCAN relaxation of a fault, with single points of it and of the perfect crystal, in the DFT code (22 atoms): 722 s on 16 vCPUs (AMD EPYC).", "a search of a guest's sites and forms on the learned potential PET-MAD (132 atoms): 41 s on 16 vCPUs (AMD EPYC).", "r²SCAN runs of the wide cell without a guest, in the DFT code, 2 runs (132 atoms): 593 to 1,190 s each on 16 vCPUs (AMD EPYC 9755, Intel Xeon).", "r²SCAN relaxation and single point of a guest at one site, in the DFT code, 4 runs (132 atoms): 1,569 to 1,913 s each on 32 vCPUs (AMD EPYC 9755).", "r²SCAN relaxation and single point of a guest at one site, in the DFT code (132 atoms): 2,438 s on 16 vCPUs (Intel Xeon 6975P-C).", "PBEsol search for the perfect crystal's volume, in the DFT code (2 atoms): 5 s on 8 vCPUs (AMD EPYC).", "PBEsol single points on r²SCAN's structures, in the DFT code, 3 runs (132 atoms): 427 to 737 s each on 16 vCPUs (AMD EPYC 9755, Intel Xeon 6975P-C).", "RPBE search for the perfect crystal's volume, in the DFT code (2 atoms): 6 s on 8 vCPUs (AMD EPYC).", "RPBE single points on r²SCAN's structures, in the DFT code, 3 runs (132 atoms): 418 to 866 s each on 16 vCPUs (AMD EPYC, Intel Xeon, Intel Xeon 6975P-C)."]}